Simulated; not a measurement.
{"material": "Pbam Ca₂SnO₄(010) on Pnma LaGaO₃(110)", "family": "junctions of semiconductors and insulators", "design": {"substrate": "LaGaO3", "film": "Ca2SnO4", "fit": 1}, "method": "One abrupt interface between two stoichiometric slabs in vacuum, at 0 K, with the film strained to the substrate. Indices are on the axes of each space group's standard setting. Each crystal was relaxed beforehand in r²SCAN+rVV10 in VASP. The learned potential PET-MAD ranked its faces and endings, and with D3 chose the arrangement, and but for magnetic metals and some other magnets set the film's thinning and inner displacements and each slab's far face, which DFT holds as they are. r²SCAN+rVV10 in our DFT code (PAW, 480 eV, dipole correction) relaxed up to 6 Å on each side of the interface, and the same atoms of each slab alone, for up to three pairs of endings. The values are those of the pair with the highest work of separation less the cost of its two cuts, which is the potential's less what the bare slabs gain in DFT. Band edges are those of the unstrained bulk crystals in HSE06, plus any spin–orbit shift from r²SCAN in VASP, lined up by the atoms' potentials in each slab's middle, and followed to the interface along any field there.", "check_against_measurements": {"summary": "The valence offsets were compared with published measurements on 103 pairs, whatever face was measured, and the conduction offsets on 40, many of them derived from measured gaps. They were 0.91 and 0.93 eV off (root mean square). Half of the valence offsets were within 0.38 eV, but 19 missed by over 1 eV, and the worst by 3.9 eV. Sorted afterwards, those with a face that is said to be made neutral by a partly filled plane, or with a warning of a field, did no better than predicting no change, and those with a gap of over 6 eV were about 1.2 eV off. The work and the dipole are unchecked. About a fifth of the library was added after this comparison: most of its magnets, ordered alloys and semimetals, every crystal of over 24 atoms, and those with Pr, Nd or a noble gas.", "properties": {"valence offset": {"bar": "missed, with a mean error in a change of 0.92 eV, against a bar of 0.35 and 1.76 for predicting no change", "least_change_taken_as_resolved": "0.95 eV"}, "conduction offset": {"bar": "missed, with a mean error in a change of 0.70 eV, against a bar of 0.35 and 1.42 for predicting no change", "least_change_taken_as_resolved": "0.95 eV"}}}, "warnings": ["Nothing tests how far the two crystals would react in time, or whether this interface could be grown. Other faces, endings or oxygen contents can give very different values."], "caution": "Some of these results are doubtful; see the notes after them.", "substrate": {"formula": "LaGaO3", "space_group": "Pnma", "lattice_lengths_A": [5.491, 7.771, 5.51], "face": "(110)", "cells_in_the_ending": 1, "outer_planes_before_relaxing": "LaO₂, O at 0.3 Å, Ga₂ at 1.2 Å, LaO₃ at 2.2 Å (the cut goes through a plane of La₂O₅, and leaves it partly filled, with LaO₂)", "on_the_relaxed_bare_face": "each element's outermost atom lies at a depth of 0.0 Å for O, 0.0 Å for La and 1.0 Å for Ga", "hse06_gap_eV": 5.5, "r2scan_rvv10_gap_without_spin_orbit_coupling_eV": 4.46, "spin_orbit_coupling_included": true, "bare_ionisation_energy_eV": 7.04, "bare_electron_affinity_eV": 1.53}, "film": {"formula": "Ca2SnO4", "space_group": "Pbam", "lattice_lengths_A": [5.748, 9.68, 3.268], "face": "(010)", "cells_in_the_ending": 1, "outer_planes_before_relaxing": "CaO, CaO at 1.3 Å, O at 2.6 Å", "on_the_relaxed_bare_face": "each element's outermost atom lies at a depth of 0.0 Å for O, 0.0 Å for Ca and 3.1 Å for Sn", "note": "The lattice lengths are the unstrained crystal's, and the bare levels the strained film's.", "hse06_gap_eV": 4.47, "r2scan_rvv10_gap_without_spin_orbit_coupling_eV": 3.46, "spin_orbit_coupling_included": true, "bare_ionisation_energy_eV": 5.75, "bare_electron_affinity_eV": 1.28}, "fit": "3 cells of Ca₂SnO₄(010) on 1 of LaGaO₃(110), with [100] along [001], in 52.4 Å² and 174 atoms; the film is strained by −2.9% and −4.1% in the plane and +3.9% along its normal", "values": {"valence_offset_eV": -0.06, "conduction_offset_eV": -1.09, "work_of_separation_J_per_m2": 1.79, "shortest_distance_across_A": 1.95, "interface_dipole_eV": -1.34, "alignment": "between types I and II, as the two valence edges are nearly level"}, "standard_errors": {"valence_offset_eV": 0.12, "conduction_offset_eV": 0.12, "interface_dipole_eV": 0.16, "shortest_distance_across_A": 0.02}, "definitions": {"valence_offset_eV": "The film's valence edge less the substrate's.", "conduction_offset_eV": "The film's conduction edge less the substrate's.", "work_of_separation_J_per_m2": "The energy to part the interface into two relaxed slabs, with the film still strained.", "shortest_distance_across_A": "The shortest distance between an atom of the substrate and one of the film.", "interface_dipole_eV": "How far joining raises the film's levels against the substrate's, from where a common vacuum level puts them.", "standard_errors": "Rough allowances for tied endings, a field in a slab, charge in r²SCAN's bands or a semimetal's gap on the k-mesh. They aren't statistical, and leave out the method's own error."}, "search": ["the learned potential PET-MAD, with D3's dispersion, relaxed 108 placings of 9 pairs of endings, and has a work of separation of 1.91 J/m² for this one", "LaGaO₃ ends, before relaxing and in one cell of its face, in LaO₂, O at 0.3 Å, Ga₂ at 1.2 Å, LaO₃ at 2.2 Å (the cut goes through a plane of La₂O₅, and leaves it partly filled, with LaO₂)", "Ca₂SnO₄ ends, before relaxing and in one cell of its face, in CaO, CaO at 1.3 Å, O at 2.6 Å"], "other_endings": ["in the same DFT with LaGaO₃ ending in LaO₂, O at 0.4 Å, Ga₂ at 1.2 Å, LaO₃ at 2.2 Å (the cut goes through a plane of La₂O₅, and leaves it partly filled, with LaO₂), which ranks 0.04 J/m² behind: valence offset +0.18 eV, conduction offset −0.85 eV, dipole −1.03 eV and work of separation 1.79 J/m², with a bare ionisation energy of 6.97 eV for LaGaO₃ and O–Ga nearest across (its joined cell's furthest atom, of O, moved 2.30 Å; less sure, for a rearranged joined cell)", "in the same DFT with Ca₂SnO₄ ending in CaO, O at 1.4 Å, Sn at 1.9 Å, O at 2.3 Å, which ranks 0.08 J/m² behind: valence offset +0.11 eV, conduction offset −0.92 eV, dipole −1.25 eV and work of separation 1.73 J/m², with a bare ionisation energy of 5.68 eV for Ca₂SnO₄ and O–Ga nearest across (its joined cell's furthest atom, of Ca, moved 0.54 Å)", "another pair of endings ties with the first, in this ranking or in the potential's alone, so its values could have come first"], "bonding": "shortest distance across 1.95 Å (O–Ga, the film's atom first); contacts within 1.17 times their covalent radii and 0.7 Å of both atoms' shortest: O–Ga 1.9 per nm² at 1.95 Å, O–La 3.8 per nm² at 2.23–2.58 Å, Ca–O 11.4 per nm² at 2.29–2.77 Å, Ca–Ga 1.9 per nm² at 2.88 Å", "structure": {"cell_A": [[5.51, 0.0, 0.0], [0.0, 9.515, 0.0], [0.0, 0.0, 53.76]], "symbols": "O O La O Ga Ga O La O O O O La O Ga Ga O La O O O O La O Ga Ga O La O O O O La O Ga Ga O La O O O O La O Ga Ga O La O O O O La O Ga Ga O La O O O O La O Ga Ga O La O O O O La O Ga Ga O La O O O O La O Ga Ga O La O O O Sn O Ca O O Ca O Sn O Ca O O Ca O Sn O Ca O O Ca O Sn O Ca O O Ca O Sn O Ca O O Ca O Sn O Ca O O Ca O Sn O Ca O O Ca O Sn O Ca O O Ca O Sn O Ca O O Ca O Sn O Ca O O Ca O Sn O Ca O O Ca O Sn O Ca O O Ca", "substrate_atoms": 90, "positions_from_the_learned_potential_A": [[1.87, 9.0, 7.07], [5.1, 1.42, 6.86], [2.83, 1.56, 6.96], [1.74, 3.72, 6.99], [2.76, 4.68, 8.11], [0.24, 0.06, 7.92], [4.14, 5.79, 8.54], [2.73, 7.88, 8.97], [1.26, 1.2, 9.09], [3.32, 3.13, 9.05], [0.29, 8.03, 9.09], [3.96, 0.41, 9.07], [0.16, 3.27, 8.99], [1.48, 5.42, 9.29], [5.45, 6.35, 10.04], [2.82, 1.59, 10.19], [4.01, 7.24, 11.01], [5.48, 9.44, 11.16], [1.57, 2.73, 11.24], [5.13, 4.72, 11.14], [2.39, 0.01, 11.31], [4.3, 2.03, 11.36], [2.72, 4.86, 11.41], [1.24, 6.99, 11.5], [2.76, 7.94, 12.37], [0.0, 3.18, 12.37], [4.28, 8.88, 13.21], [2.78, 1.53, 13.4], [1.23, 4.29, 13.45], [3.14, 6.33, 13.45], [0.38, 1.63, 13.54], [3.99, 3.66, 13.54], [0.03, 6.42, 13.59], [1.52, 8.58, 13.78], [0.0, 0.01, 14.62], [2.76, 4.77, 14.62], [3.99, 0.95, 15.45], [5.48, 3.11, 15.64], [1.52, 5.88, 15.69], [5.13, 7.91, 15.7], [2.37, 3.21, 15.78], [4.28, 5.24, 15.78], [2.73, 8.01, 15.84], [1.23, 0.65, 16.02], [2.76, 1.59, 16.86], [0.0, 6.35, 16.86], [4.28, 2.54, 17.69], [2.78, 4.69, 17.88], [1.23, 7.46, 17.93], [3.14, 9.49, 17.94], [0.38, 4.79, 18.02], [3.99, 6.82, 18.03], [0.03, 0.08, 18.08], [1.52, 2.24, 18.26], [0.0, 3.18, 19.1], [2.76, 7.94, 19.1], [3.99, 4.12, 19.94], [5.48, 6.28, 20.12], [1.52, 9.05, 20.18], [5.13, 1.56, 20.18], [2.37, 6.38, 20.26], [4.28, 8.41, 20.27], [2.73, 1.66, 20.32], [1.23, 3.82, 20.51], [2.76, 4.77, 21.38], [5.49, 0.0, 21.35], [4.32, 5.71, 22.18], [2.79, 7.79, 22.4], [1.16, 1.12, 22.46], [3.13, 3.09, 22.28], [0.34, 7.95, 22.58], [3.89, 0.4, 22.44], [0.02, 3.31, 22.49], [1.59, 5.45, 22.82], [0.02, 6.33, 23.67], [2.74, 1.62, 23.48], [3.9, 7.14, 24.6], [5.44, 9.4, 24.62], [1.69, 2.85, 24.66], [5.2, 4.72, 24.63], [2.36, 0.04, 24.76], [4.36, 2.03, 24.43], [2.68, 4.95, 25.19], [1.21, 7.03, 25.21], [2.73, 8.07, 25.95], [5.45, 3.08, 25.55], [4.29, 8.86, 26.67], [2.92, 1.61, 26.63], [0.4, 1.58, 26.59], [4.14, 3.66, 26.8], [3.73, 0.0, 46.9], [2.58, 1.59, 46.31], [1.28, 0.0, 46.0], [4.99, 0.0, 44.67], [3.34, 1.59, 44.44], [0.57, 1.59, 43.31], [2.23, 0.0, 43.14], [4.05, 0.0, 41.81], [5.35, 1.59, 41.4], [1.14, 0.01, 40.95], [2.96, 9.51, 39.59], [4.62, 1.58, 39.49], [1.87, 1.58, 38.28], [0.21, 9.5, 38.17], [3.9, 0.01, 36.82], [2.6, 1.59, 36.37], [1.3, 0.0, 35.92], [4.98, 0.02, 34.57], [3.33, 1.61, 34.46], [0.59, 1.6, 33.25], [2.23, 9.51, 33.17], [4.05, 0.0, 31.8], [5.36, 1.6, 31.38], [1.11, 9.49, 30.89], [3.0, 9.45, 29.7], [4.6, 1.61, 29.49], [2.0, 1.63, 28.65], [0.28, 0.06, 28.3], [3.73, 3.18, 46.9], [2.58, 4.76, 46.31], [1.28, 3.18, 46.0], [4.99, 3.18, 44.67], [3.34, 4.76, 44.44], [0.57, 4.76, 43.31], [2.23, 3.18, 43.14], [4.05, 3.17, 41.81], [5.35, 4.76, 41.4], [1.14, 3.18, 40.95], [2.96, 3.16, 39.59], [4.62, 4.75, 39.49], [1.87, 4.75, 38.28], [0.21, 3.16, 38.17], [3.9, 3.18, 36.82], [2.6, 4.76, 36.37], [1.3, 3.17, 35.92], [4.98, 3.19, 34.57], [3.33, 4.78, 34.46], [0.57, 4.78, 33.26], [2.22, 3.2, 33.19], [4.06, 3.18, 31.85], [5.32, 4.83, 31.36], [1.09, 3.25, 30.9], [3.02, 3.21, 29.78], [4.52, 4.84, 29.48], [1.69, 4.95, 27.52], [0.31, 3.3, 28.4], [3.73, 6.35, 46.9], [2.58, 7.93, 46.31], [1.28, 6.35, 46.0], [4.99, 6.35, 44.67], [3.34, 7.93, 44.44], [0.57, 7.93, 43.31], [2.23, 6.35, 43.14], [4.05, 6.34, 41.81], [5.35, 7.93, 41.4], [1.14, 6.35, 40.95], [2.96, 6.33, 39.59], [4.62, 7.92, 39.49], [1.87, 7.92, 38.28], [0.21, 6.33, 38.17], [3.9, 6.35, 36.82], [2.6, 7.93, 36.37], [1.3, 6.35, 35.92], [4.98, 6.36, 34.57], [3.33, 7.95, 34.46], [0.57, 7.95, 33.23], [2.23, 6.36, 33.13], [4.07, 6.38, 31.86], [5.35, 7.9, 31.32], [1.21, 6.35, 30.89], [2.81, 6.33, 29.22], [4.61, 7.86, 29.4], [1.9, 8.02, 27.71], [0.14, 6.56, 27.27]], "relaxed_positions_A": [[1.87, 9.0, 7.07], [5.1, 1.42, 6.86], [2.83, 1.56, 6.96], [1.74, 3.72, 6.99], [2.76, 4.68, 8.11], [0.24, 0.06, 7.92], [4.14, 5.79, 8.54], [2.73, 7.88, 8.97], [1.26, 1.2, 9.09], [3.32, 3.13, 9.05], [0.29, 8.03, 9.09], [3.96, 0.41, 9.07], [0.16, 3.27, 8.99], [1.48, 5.42, 9.29], [5.45, 6.35, 10.04], [2.82, 1.59, 10.19], [4.01, 7.24, 11.01], [5.48, 9.44, 11.16], [1.57, 2.73, 11.24], [5.13, 4.72, 11.14], [2.39, 0.01, 11.31], [4.3, 2.03, 11.36], [2.72, 4.86, 11.41], [1.24, 6.99, 11.5], [2.76, 7.94, 12.37], [0.0, 3.18, 12.37], [4.28, 8.88, 13.21], [2.78, 1.53, 13.4], [1.23, 4.29, 13.45], [3.14, 6.33, 13.45], [0.38, 1.63, 13.54], [3.99, 3.66, 13.54], [0.03, 6.42, 13.59], [1.52, 8.58, 13.78], [0.0, 0.01, 14.62], [2.76, 4.77, 14.62], [3.99, 0.95, 15.45], [5.48, 3.11, 15.64], [1.52, 5.88, 15.69], [5.13, 7.91, 15.7], [2.37, 3.21, 15.78], [4.28, 5.24, 15.78], [2.73, 8.01, 15.84], [1.23, 0.65, 16.02], [2.76, 1.59, 16.86], [0.0, 6.35, 16.86], [4.28, 2.54, 17.69], [2.78, 4.69, 17.88], [1.23, 7.46, 17.93], [3.14, 9.49, 17.94], [0.38, 4.79, 18.02], [3.99, 6.82, 18.03], [0.03, 0.08, 18.08], [1.52, 2.24, 18.26], [0.0, 3.18, 19.1], [2.76, 7.94, 19.1], [3.99, 4.12, 19.94], [5.48, 6.28, 20.12], [1.52, 9.05, 20.18], [5.13, 1.56, 20.18], [2.37, 6.38, 20.26], [4.28, 8.41, 20.27], [2.73, 1.66, 20.32], [1.23, 3.82, 20.51], [2.76, 4.77, 21.37], [5.49, 0.0, 21.35], [4.31, 5.71, 22.18], [2.78, 7.79, 22.39], [1.16, 1.13, 22.46], [3.12, 3.1, 22.29], [0.34, 7.94, 22.59], [3.9, 0.4, 22.46], [0.01, 3.31, 22.49], [1.59, 5.45, 22.82], [0.02, 6.33, 23.67], [2.73, 1.62, 23.49], [3.92, 7.15, 24.61], [5.44, 9.41, 24.61], [1.68, 2.85, 24.66], [5.2, 4.72, 24.64], [2.35, 0.05, 24.77], [4.34, 2.05, 24.45], [2.7, 4.95, 25.14], [1.23, 7.03, 25.2], [2.73, 8.07, 25.94], [5.45, 3.08, 25.56], [4.28, 8.88, 26.68], [2.91, 1.62, 26.64], [0.39, 1.58, 26.6], [4.14, 3.67, 26.81], [3.73, -0.0, 46.92], [2.58, 1.58, 46.32], [1.28, -0.01, 46.01], [4.99, -0.01, 44.69], [3.34, 1.58, 44.45], [0.57, 1.58, 43.33], [2.23, -0.01, 43.16], [4.05, -0.01, 41.82], [5.35, 1.58, 41.41], [1.14, -0.0, 40.97], [2.97, 9.5, 39.61], [4.62, 1.57, 39.5], [1.87, 1.57, 38.3], [0.21, 9.49, 38.19], [3.9, -0.0, 36.83], [2.6, 1.58, 36.39], [1.3, -0.01, 35.94], [4.98, 0.01, 34.58], [3.33, 1.6, 34.48], [0.59, 1.59, 33.27], [2.23, 9.51, 33.18], [4.05, -0.0, 31.82], [5.36, 1.58, 31.4], [1.11, 9.48, 30.91], [2.99, 9.44, 29.71], [4.6, 1.6, 29.51], [1.99, 1.61, 28.67], [0.28, 0.05, 28.3], [3.73, 3.17, 46.92], [2.58, 4.75, 46.32], [1.28, 3.17, 46.01], [4.99, 3.17, 44.69], [3.34, 4.75, 44.45], [0.57, 4.75, 43.33], [2.23, 3.17, 43.16], [4.05, 3.16, 41.82], [5.35, 4.75, 41.41], [1.14, 3.17, 40.97], [2.97, 3.15, 39.61], [4.62, 4.74, 39.5], [1.87, 4.74, 38.3], [0.21, 3.15, 38.19], [3.9, 3.17, 36.83], [2.6, 4.75, 36.39], [1.3, 3.16, 35.94], [4.98, 3.18, 34.58], [3.33, 4.77, 34.48], [0.57, 4.77, 33.28], [2.22, 3.19, 33.21], [4.05, 3.17, 31.87], [5.32, 4.82, 31.38], [1.09, 3.24, 30.91], [3.01, 3.2, 29.78], [4.51, 4.83, 29.51], [1.69, 4.93, 27.52], [0.3, 3.29, 28.41], [3.73, 6.34, 46.92], [2.58, 7.92, 46.32], [1.28, 6.34, 46.01], [4.99, 6.34, 44.69], [3.34, 7.92, 44.45], [0.57, 7.92, 43.33], [2.23, 6.34, 43.16], [4.05, 6.34, 41.82], [5.35, 7.92, 41.41], [1.14, 6.34, 40.97], [2.97, 6.32, 39.61], [4.62, 7.91, 39.5], [1.87, 7.91, 38.3], [0.21, 6.32, 38.19], [3.9, 6.34, 36.83], [2.6, 7.93, 36.39], [1.3, 6.34, 35.94], [4.98, 6.36, 34.58], [3.33, 7.94, 34.48], [0.57, 7.94, 33.26], [2.23, 6.36, 33.15], [4.09, 6.37, 31.91], [5.34, 7.89, 31.34], [1.21, 6.34, 30.91], [2.8, 6.32, 29.2], [4.6, 7.85, 29.43], [1.9, 8.02, 27.7], [0.14, 6.54, 27.22]], "largest_force_eV_per_A": 0.063}, "notes_on_the_results": {"warnings": ["LaGaO₃'s bare levels, and so the dipole, are those of its partly filled plane, and may be far from a real surface's. So may the line-up, where the crystals hardly bond.", "In the slab of Ca₂SnO₄, the elements' potentials have shifted from the bulk's by amounts that differ by 0.32 eV, and their mean places its edges."]}, "run_times": ["structure search with the learned potential PET-MAD and D3 (174 atoms): 861 s on 16 vCPUs (AMD EPYC).", "r²SCAN+rVV10 potentials and edges of a bulk crystal in our DFT code, 2 runs (14 to 20 atoms): 6 to 17 s each on 16 vCPUs (AMD EPYC, Intel Xeon).", "HSE06 band edges of a bulk crystal in our DFT code (20 atoms): 12 s on 60 vCPUs (AMD EPYC).", "HSE06 band edges of a bulk crystal in our DFT code (14 atoms): 13 s on 16 vCPUs (AMD EPYC).", "r²SCAN+rVV10 relaxation of a slab in our DFT code, 7 runs (84 to 174 atoms): 72 to 942 s each on 16 vCPUs (AMD EPYC, Intel Xeon).", "r²SCAN+rVV10 single point of a slab in our DFT code, 7 runs (84 to 174 atoms): 46 to 213 s each on 16 vCPUs (AMD EPYC, Intel Xeon)."]}